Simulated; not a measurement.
{"formula": "Ba2WMoO8", "space_group": "I-4", "property": "elastic stiffness", "method": {"name": "r²SCAN, from the stresses under strains of about 1% with the atoms relaxed, at 0 K", "program": "dft", "known_error": "In our tests of r²SCAN on semiconductors and insulators without moments, the bulk modulus was typically 6% from the measured one (167 crystals), and the shear modulus 4%, mostly too high (57)."}, "notes": ["The constants are the independent ones, in Voigt's notation, with x along a and y in the plane of a and b.", "The first three moduli are a polycrystal's, as Hill's means of Reuss's and Voigt's bounds, and they give the sound speeds and the Debye temperature. The hydrostatic bulk modulus is a single crystal's, in the limit of zero pressure. The minimum conductivity is Cahill's estimate of what vibrations alone would carry in the same solid fully disordered, at high temperature, and isn't the crystal's.", "An elastically stable crystal can still have unstable vibrations.", "The values leave out spin–orbit coupling.", "The remaining notes are on the crystal's structure and ground state.", "In a wide-gap oxide of Ti, V, Nb, Ta, Mo or W, the gap in r²SCAN is typically 0 to 15% below the measured edge of absorption, by our tests."], "structure": {"cell": {"a": 5.63, "c": 12.722}, "sites": [["Ba", "2a", 0, 0, 0], ["Ba", "2c", 0, 0.5, 0.25], ["W", "2b", 0, 0, 0.5], ["Mo", "2d", 0, 0.5, 0.75], ["O", "8g", 0.1229, 0.2697, 0.8279], ["O", "8g", 0.1229, 0.7676, 0.4218]], "relaxed_in": "r²SCAN", "starting_structure": "a guess, made by putting other elements into another crystal's structure, and relaxing or resizing it with learned potentials"}, "values": {"bulk_modulus_GPa": 63.5, "shear_modulus_GPa": 25.9, "young_modulus_GPa": 68.5, "poisson_ratio": 0.32, "elastically_stable": true, "elastic_constants_GPa": {"C11": 98.3, "C12": 56.8, "C13": 44.8, "C33": 85.9, "C44": 28.5, "C66": 34.9, "C16": -11.4}, "density_g_per_cm3": 5.62, "hydrostatic_bulk_modulus_GPa": 63.0, "bulk_modulus_bounds_GPa": [63.0, 63.9], "shear_modulus_bounds_GPa": [24.4, 27.5], "universal_anisotropy_index": 0.64, "bulk_over_shear_modulus": 2.45, "young_moduli_along_x_y_z_GPa": [51.8, 51.8, 60.0], "linear_compressibilities_along_x_y_z_per_TPa": [4.42, 4.42, 7.04], "longitudinal_sound_speed_km_per_s": 4.18, "transverse_sound_speed_km_per_s": 2.15, "mean_sound_speed_km_per_s": 2.41, "debye_temperature_K": 280, "minimum_lattice_thermal_conductivity_W_per_m_K": 0.72}, "ground_state": {"method": "r²SCAN", "program": "dft", "energy_above_hull_meV_per_atom": 0, "magnetic_order": "none"}, "run_times": {"this_property": ["r²SCAN relaxation in a fixed cell for the elastic constants, 5 runs (12 atoms, 5×5×5 k-mesh): from 7 s (1 step) to 26 s (5 steps) on 16 vCPUs (AMD EPYC), summing to 84 s."]}}